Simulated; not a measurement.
{"reaction": "Mo(N(CH3)2)4 + H → Mo(CH3NCH2)(N(CH3)2)3 + H2", "what": "Abstraction in the gas: H takes H from C.", "about": "One reaction of two uncharged molecules in the gas. The first is a precursor for atomic layer or chemical vapour deposition, a fragment of one or the product of its earlier exchanges, and the other a co-reactant, etchant, by-product or radical that it may meet. Such reactions run where doses overlap, and are only analogues of those on a surface. The reaction was listed by rule, so the same pair may react faster in another way, and its molecules may never have been made. Each is taken as a monomer, though some, such as BH3 and many of Al's, dimerise. Formulas show which atoms are joined, and no multiple bonds.", "method": {"program": "PySCF 2.15.1, in Gaussian basis sets with density fitting. Elements beyond Kr have scalar-relativistic core potentials, and lighter ones no relativity.", "search": "The learned potential OrbMol-v2 searched each molecule's shapes, conformers and spins. It sought the path from random guesses with the bonds half made, and by drawing the free molecules together, and followed each saddle down on both sides. Isomers of one complex are taken to interconvert freely.", "structures": "The lowest few forms of each molecule and the lowest path's saddles were relaxed in ωB97X-D3(BJ), in def2-TZVP with def2-SVP on C and H. So were that path's intermediates, and the reactants' complex and the deepest one where the potential binds them by over 34 kJ/mol, in one whole spin. That functional also gave the harmonic vibrations (by finite differences), the dipoles, the Mayer bond orders and the Hirshfeld charges, whose free atoms are spherical, spin-restricted Hartree–Fock ones.", "energies": "Single points on those structures in def2-TZVPD, with no counterpoise correction. ωB97M-V is the main method, and each molecule has the spin that is lowest in it. Open shells are unrestricted, and so is a singlet saddle, pair's complex or molecule with a partly filled d shell, where ωB97X-D3(BJ) finds that lower. Those states were tested for stability only in that functional, from which the others start. The d⁰ molecules of Cr, Ru and Os were tested too, unless a doubt says otherwise, but are taken as open shells only where all four functionals prefer that by 8 kJ/mol or more, since exact exchange favours it. Other singlet molecules are restricted and untested. r²SCAN has no exact exchange, and usually puts barriers too low. Spin–orbit coupling is left out, but for the levels of free O, OH and halogen atoms, which are from separate first-order PBE0 runs in our DFT code.", "thermal_terms": "Ideal gases at 1 bar, of rigid rotors with unscaled harmonic vibrations, each in one conformer. The entropy of modes under about 100 cm⁻¹ is damped by Grimme's formula. All the methods share these terms.", "rates": "Transition-state theory from the free reactants over each saddle, with Eckart's tunnelling. That is in series with their meeting, as hard spheres 5 Å across, and with the products' parting, by detailed balance with such a meeting (or for a single product, with its falling apart at kT/h). They're forward rates, in the limit of high pressure, with any complex in a steady state. An error of 10 kJ/mol changes one eightfold at 300 °C. The shared entropies' error can be tenfold too, and isn't in the spread."}, "known_errors": ["Against measurements on small molecules, ωB97M-V missed three of our five marks. Its reaction enthalpies are off by 7 kJ/mol on average (8%) in 27 cases with no transition metal, which passed, and by 20 (24%) in 14 with one, which missed. Its 16 rates of abstraction are off threefold on average, which passed. Its 12 other rates are off twentyfold, and their changes between like cases by 106%, which missed. The worst are its only two of transition metals: Ti(NMe2)4 with NH3 is ten million times too slow, for no known reason, and Fe(CO)4 with H2, which changes spin, 20,000 times too fast. Its 20 activation energies are off by 7 kJ/mol (42%), which missed. In that order CCSD(T), which lacks that Ti case, is off by 6%, 16%, elevenfold, eightfold and 21%. Four more cases have no calculated rate. Nearly all the rates are of silanes and germanes, and none is of Mo, W, Ru, Rh or Ir, nor of an exchange between centres, a silylation, an addition to an oxo or a transfer of O.", "In 47 random cases with a rate, most of them small, a separate search from other random starts gave one over ten times higher in 1 (2%), by 300,000 times, and over ten times lower in 2.", "DFT refines only the potential's lowest saddle for a stage, unless that fails. "], "molecules": {"Mo(N(CH3)2)4": {"spin": "singlet", "reacting_bonds": ["C–H 1.10 Å, order 0.95"], "charges_e": ["Mo +0.64", "C -0.08"], "dipole_D": 0.0, "symmetry_number": 4}, "H": {"spin": "doublet", "dipole_D": 0.0, "symmetry_number": 1}, "Mo(CH3NCH2)(N(CH3)2)3": {"spin": "doublet", "charges_e": ["Mo +0.73"], "dipole_D": 1.3, "symmetry_number": 1}, "H2": {"spin": "singlet", "reacting_bonds": ["H–H 0.76 Å, order 1.00"], "dipole_D": 0.0, "symmetry_number": 2}}, "reaction_enthalpy_at_298_K_kJ_mol": {"ωB97M-V": -130.8, "PW6B95-D3(BJ)": -143.4, "PBE0-D3(BJ)": -133.9, "r²SCAN-D4": -161.4, "range": "30.6 kJ/mol, 21% of their mean size", "signs": "agree"}, "of_which_zero_point_kJ_mol": -2.6, "reaction_entropy_at_298_K_J_mol_K": 23.9, "ωB97M-V_reaction_free_energy_at_1_bar_kJ_mol": {"100 °C": -140.1, "200 °C": -143.2, "300 °C": -146.4, "400 °C": -149.8}, "paths": [{"whole_spin": "doublet", "tries": 224, "path": "The lowest found. A lower one may exist.", "stages": [{"saddle_between": "the reactants' complex and the products' complex, by descents on the potential, whose saddle is like this one", "imaginary_mode_cm-1": "897i", "enthalpy_over_the_free_reactants_at_298_K_kJ_mol": {"ωB97M-V": -59.9, "PW6B95-D3(BJ)": -68.6, "PBE0-D3(BJ)": -66.7, "r²SCAN-D4": -97.4, "range": "37.5 kJ/mol, 51% of their mean size", "signs": "agree"}, "of_which_zero_point_kJ_mol": 17.2, "entropy_at_298_K_J_mol_K": -118.1, "parting": ["C–H 1.46 Å, order 0.37"], "forming": ["H–H 1.07 Å, order 0.37"], "other_bonds_between_the_two": ["Mo–H 1.75 Å, order 0.55"], "charge_on_the_first_reactants_atoms_e": 0.03, "spin_on_them": 1.0, "structure_Å": "Mo 0.00 0.00 0.00; C 0.98 1.25 2.64; H 0.39 1.98 3.24; H 1.66 0.74 3.35; H 1.61 1.82 1.94; N 0.12 0.30 1.96; C -0.67 -0.40 2.96; H -1.39 -1.08 2.50; H -1.23 0.33 3.58; H -0.02 -0.98 3.65; C -0.04 -2.88 0.85; H -0.30 -3.11 1.90; H -0.17 -3.83 0.28; H 1.02 -2.62 0.81; N -0.86 -1.81 0.32; C -2.27 -2.13 0.41; H -2.54 -2.49 1.42; H -2.88 -1.24 0.20; H -2.56 -2.93 -0.30; C 2.52 -0.15 -1.75; H 3.40 -0.72 -1.41; H 2.56 -0.13 -2.86; H 2.63 0.88 -1.39; N 1.28 -0.76 -1.30; C 1.16 -2.08 -1.90; H 0.17 -2.51 -1.70; H 1.93 -2.78 -1.53; H 1.29 -2.01 -3.00; C -0.76 1.76 -1.10; H 0.54 1.66 -0.43; H -0.38 1.96 -2.11; H -1.04 2.68 -0.56; N -1.62 0.67 -0.93; C -2.13 0.03 -2.14; H -3.01 0.58 -2.52; H -1.37 0.00 -2.94; H -2.44 -1.00 -1.92; H 1.30 1.17 0.13"}], "lowest_complexes_found": [{"what": "the reactants' complex", "enthalpy_over_the_free_reactants_at_298_K_kJ_mol": {"ωB97M-V": -143.0, "PW6B95-D3(BJ)": -150.4, "PBE0-D3(BJ)": -146.1, "r²SCAN-D4": -172.4, "range": "29.4 kJ/mol, 19% of their mean size", "signs": "agree"}, "entropy_at_298_K_J_mol_K": -98.8, "parting": ["C–H 1.10 Å, order 0.95"], "forming": ["H–H 2.03 Å, order 0.00"], "other_bonds_between_the_two": ["Mo–H 1.69 Å, order 0.93"], "charge_on_the_first_reactants_atoms_e": 0.12, "spin_on_them": 0.99}]}], "rates": {"°C": [100, 200, 300, 400], "log10_rate_constant_cm3_per_molecule_and_s": {"ωB97M-V": [-8.7, -8.6, -8.6, -8.6], "PW6B95-D3(BJ)": [-8.7, -8.6, -8.6, -8.5], "PBE0-D3(BJ)": [-8.7, -8.6, -8.6, -8.5], "r²SCAN-D4": [-8.7, -8.6, -8.6, -8.5], "range": [0.0, 0.0, 0.0, 0.1]}, "ωB97M-V_log10_chance_per_collision": [0.0, 0.0, 0.0, 0.0], "ωB97M-V_limited_at_300_°C_by": "the reactants' meeting, so this is only a ceiling, and the need to line up can make the real rate far lower", "ωB97M-V_tunnelling_factor_at_the_highest_saddle": [1.0, 1.0, 1.0, 1.0]}, "doubts": ["Some of these results are doubtful; see the notes after them."], "notes_on_the_results": {"doubts": ["On the potential the doublet saddle's descent towards the products stops in a strained form, about 43 kJ/mol over them. The way between the two wasn't sought, so the barrier may be higher.", "Its highest saddle lies below the free reactants in electronic energy, where transition-state theory overstates the rate. No barrier was sought on the way into the complex before it."]}, "run_times": ["search over shapes, conformers and spins, with the learned potential OrbMol-v2, 2 runs (36 to 37 atoms): 236 to 280 s each on 16 vCPUs (AMD EPYC).", "ωB97X-D3(BJ) relaxations and vibrations, and single points in four functionals, in PySCF, 2 runs (36 to 37 atoms): 9,004 to 10,906 s each on 16 vCPUs (AMD EPYC).", "ωB97X-D3(BJ) relaxations and vibrations, and single points in four functionals, in PySCF, 2 runs (1 to 2 atoms): 3 to 8 s each on 4 vCPUs (AMD EPYC).", "search over shapes, conformers and spins, with the learned potential OrbMol-v2 (2 atoms): 12 s on 4 vCPUs (Intel Xeon).", "search for a reaction's path, with the learned potential OrbMol-v2, 2 runs (38 atoms): 2,788 to 2,857 s each on 16 vCPUs (AMD EPYC).", "ωB97X-D3(BJ) saddle search and vibrations, and single points in four functionals, in PySCF (38 atoms): 6,877 s on 16 vCPUs (AMD EPYC).", "ωB97X-D3(BJ) relaxation of a complex, its vibrations, and single points in four functionals, in PySCF (38 atoms): 8,578 s on 16 vCPUs (AMD EPYC)."]}